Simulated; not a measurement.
{"title": "Electromigration barriers: the Al antisite with a vacancy in PtAl2", "crystal": {"formula": "PtAl2", "structure": "fluorite", "space group": "Fm-3m (225)", "r²SCAN conventional cell's edges in Å, and its angles": [5.906, 5.906, 5.906, 90.0, 90.0, 90.0]}, "method": "Plane-wave PAW DFT in our DFT code, in a periodic cell of 96 sites, at the perfect crystal's lattice at 0 K, with no spin–orbit coupling or zero-point energy. The learned potential PET-MAD proposed the starting structures, and gives none of the values. Structures and vibrations are r²SCAN's, without spin, with 0.25 eV of Gaussian smearing and k-points about 0.19 Å⁻¹ apart. Energies are single points on an interpolated mesh that is three times as fine, extrapolated from 0.15 eV of smearing to none, each with a search for lower electronic and magnetic states at 0.38 Å⁻¹. PBEsol and RPBE take those structures, scaled to their own volumes of the crystal. The smooth cutoff's middle is 570 eV in r²SCAN and 360 eV in the others. Each energy is corrected to zero pressure, by r²SCAN's stress and bulk modulus. The vibrations of the saddle of hop 9 were run separately.", "lab_check": "This method missed its lab check. The main method differed from the measured values of 12 energies of vacancies' formation and migration by 12% on average; 5 elements' activation energies of self-diffusion by 3% on average; 5 elements' diffusion coefficients at high temperatures by a factor of 6.9 on average (all too low); 7 tracers' activation energies in compounds by 27% on average (5 too high); and 4 tracers' diffusion coefficients in compounds by a factor of 110 on average (all too low). Those are in Al, Co, Cu, Mo, MoSi2, Ni2Si, Ni3Al, NiAl, TiAl and W, and we found no firm value for Ru, Rh or Ir. Only the compounds' tracers were outside our limits. Compounds were taken as exactly stoichiometric, though a slight excess of one element can move their energies by more than these misses.", "our_tests": "In r²SCAN, in five or six crystals of high symmetry, cells of over twice the size moved 24 single defects' formation energies by 2% on average (0.13 eV at most), and 10 vacancies' barriers by 2% (0.08 eV). One of those cells' 9 searches for an interstitial missed its lowest form, by 0.2 eV. Denser k-points moved such energies by under 1% on average, and prefactors by up to threefold. A second search, on another potential, repeated 20 of 20 defects' barriers, and VASP's single points differed on 13 by under 1% on average (0.04 eV at most). A search can still miss a lower form or route. ", "about": "As this defect travels it carries 1 Al atom with it and 2 Pt atoms the other way. A migration barrier is the highest saddle of the lowest route found on which the defect advances without end, over the lowest form that has the same atoms, which needn't lie on that route. How much it carries depends on its number too, so the activation energy adds its formation energy, with atoms taken from or given to the bulk. That is an effective energy at 300 °C, with the chemical potentials that the bulk's single defects set at the exact composition. Rates are from classical harmonic transition-state theory, with the forms in equilibrium with each other, and are poor for barriers under about 0.15 eV. All methods use r²SCAN's vibrations of all the free atoms, in which any mode under 1.0 THz counts as that, but for a saddle's unstable one. Diffusion is that of a walk on the listed hops. A hop with no prefactor of its own takes that of r²SCAN's limiting one, and a form with no vibrations of its own takes the entropy of r²SCAN's lowest. The walk's count of parallel paths can be threefold off. The temperatures stand for a working chip, an accelerated test and the hottest step in making its wiring, at zero pressure. The current's force isn't calculated here. Lengths are in Å, volumes in Å³, charges in e and moments in μB. Bader charges are rough, and are left out where the program found their basins unstable.", "search": {"about": "The potential tried hops of near atoms of either element into an empty site, and of two in a chain where one alone fell back. The defect had to stay within about 5 Å across, with at most three further misplaced atoms or empty sites. It sought no saddle over 7 eV. r²SCAN screened the likely hops by single points, and refined the lowest routes by climbing-image elastic bands.", "on the potential": {"forms": 119, "elastic bands": 1085}, "in r²SCAN": {"single points": 61, "relaxations": 15, "elastic bands": 19}}, "effective formation energy of its lowest form, eV": {"r²SCAN": 3.16, "PBEsol": 2.76, "RPBE": 2.78, "spread": "0.40 eV, or 14% of their mean size"}, "binding energy of form 1 against its parts far apart (Pt vacancy and Al on Pt's site), in eV, positive if bound": {"r²SCAN": -0.07, "PBEsol": -0.04, "RPBE": -0.03}, "supercell": [[-11.8111, 0.0, 0.0], [0.0, 0.0, -11.8111], [0.0, -11.8111, 0.0]], "perfect crystal, in r²SCAN": {"Al": {"mean Bader charge": 2.01, "mean Bader volume": 6.7}, "Pt": {"mean Bader charge": -4.03, "mean Bader volume": 38.2}}, "forms, with energies over each method's lowest": [{"form": 1, "energy, eV": {"r²SCAN": 0.0, "PBEsol": 0.0, "RPBE": 0.0}, "in r²SCAN": {"parts": [{"part": "Pt vacancy", "neighbours": {"Al": "2 at 2.44, 2 at 2.56, 4 at 2.58"}, "neighbours in the perfect cell": {"Al": "8 at 2.56"}}, {"part": "Al on Pt's site", "neighbours": {"Al": "2 at 2.63, 4 at 2.64, 2 at 2.67"}}], "the parts' distances from each other, from an antisite's lattice site": [4.18], "structure": {"elements, in order": "Al65Pt30", "positions": [[-10.2769, -7.3378, -7.3334], [-7.3742, -4.4416, -4.434], [-4.4533, -7.3929, -7.3736], [-1.4763, -4.4361, -4.426], [-1.466, -4.4049, -7.3741], [-10.3382, -1.4858, -4.4285], [-10.3415, -1.4894, -7.388], [-7.372, -10.3309, -4.4286], [-1.4777, -7.3805, -4.4293], [-10.3482, -4.4468, -1.4643], [-10.3481, -4.4466, -4.4414], [-7.3761, -1.482, -1.4718], [-10.3445, -7.3674, -1.4763], [-7.3853, -4.4296, -10.3321], [-7.3852, -4.4296, -7.3846], [-4.4166, -1.4839, -4.4338], [-4.4285, -1.4733, -7.3846], [-1.4905, -10.325, -4.4289], [-1.521, -10.3931, -7.3328], [-10.3446, -7.3676, -4.4292], [-7.3694, -7.3676, -4.4314], [-4.4263, -4.432, -1.484], [-4.4264, -4.4322, -4.4216], [-1.4904, -1.4888, -1.4744], [-1.4903, -1.4887, -4.4312], [-10.336, -10.3334, -1.4878], [-10.3363, -10.3333, -4.4178], [-7.3695, -7.3676, -1.4742], [-4.4224, -7.3821, -1.4791], [-1.466, -4.4052, -10.3427], [-1.4762, -4.4359, -1.4795], [-10.3416, -1.4895, -10.3289], [-10.3383, -1.4858, -1.4774], [-7.3689, -10.3277, -10.3286], [-1.5659, -7.2916, -10.3125], [-10.3282, -4.4247, -7.3872], [-10.3281, -4.4246, -10.3296], [-7.3801, -1.478, -7.3988], [-7.3689, -10.3277, -7.3879], [-4.4224, -7.382, -4.4261], [-7.376, -1.482, -4.4342], [-4.4116, -10.3213, -1.4642], [-4.4115, -10.3211, -4.4412], [-1.4778, -7.3805, -1.4757], [-7.3742, -4.4417, -1.4718], [-4.4286, -1.4732, -10.3321], [-4.4167, -1.4839, -1.4718], [-1.5208, -10.3935, -10.3837], [-1.4908, -10.3251, -1.4763], [-10.2767, -7.3374, -10.3832], [-7.3822, -7.3793, -10.3364], [-4.4311, -4.4268, -7.3826], [-4.4311, -4.427, -10.334], [-1.4791, -1.4764, -7.3802], [-1.4793, -1.4762, -10.3366], [-10.2892, -10.3802, -7.3151], [-10.2891, -10.3802, -10.4017], [-7.3824, -7.3794, -7.3802], [-7.3723, -10.331, -1.477], [-4.4526, -7.3918, -10.342], [-7.3802, -1.4781, -10.3179], [-4.4336, -10.3411, -7.3871], [-4.4337, -10.3412, -10.3294], [-1.5656, -7.2923, -7.4033], [-0.0201, -8.8391, -8.8584], [-5.8856, -8.8329, -8.8584], [-0.0257, -2.9722, -8.8586], [-2.95, -8.8237, -5.9439], [-0.0347, -5.9081, -5.944], [-0.0056, -8.8528, -2.9524], [-8.8506, -5.9001, -8.8584], [-5.8792, -2.9789, -8.8583], [-2.9583, -0.008, -8.8583], [-8.8472, -8.8543, -5.8893], [-5.8751, -5.9, -5.9303], [-2.9581, -2.9829, -5.9298], [-0.004, -0.0115, -5.8898], [-5.8964, -8.8556, -2.9526], [-2.9515, -5.9073, -2.9527], [-0.0024, -2.9617, -2.9529], [-2.9499, -8.8237, 0.0389], [-0.0346, -5.9084, 0.0387], [-8.8662, 0.0078, -8.8583], [-8.8554, -2.9573, -5.904], [-5.9005, -0.0029, -5.9042], [-8.8589, -5.9012, -2.9528], [-5.9032, -2.9552, -2.9529], [-2.9569, 0.0006, -2.9527], [-8.8473, -8.8541, -0.0161], [-5.8752, -5.9001, 0.0246], [-2.9582, -2.9829, 0.0246], [-0.0043, -0.0115, -0.0161], [-8.8501, -0.0077, -2.953], [-8.8554, -2.9574, -0.002], [-5.9009, -0.0029, -0.0015]]}}}, {"form": 2, "energy, eV": {"r²SCAN": 0.76, "PBEsol": 0.6, "RPBE": 0.79}, "in r²SCAN": {"parts": ["Pt vacancy", "Pt vacancy", {"part": "Al interstitial", "neighbours": {"Al": "1 at 2.67, 2 at 2.69, 2 at 2.70, 1 at 2.72, 1 at 2.74, 1 at 2.88", "Pt": "2 at 2.77, 1 at 2.81, 2 at 2.87"}}], "the parts' distances from each other": [4.18, 3.0, 5.1]}}, {"form": 3, "energy, eV": {"r²SCAN": 0.79, "PBEsol": 0.66, "RPBE": 0.82}, "in r²SCAN": {"parts": ["Pt vacancy", "Pt vacancy", {"part": "Al interstitial", "neighbours": {"Al": "2 at 2.66, 2 at 2.68, 4 at 2.70", "Pt": "4 at 2.76"}}], "the parts' distances from each other": [4.18, 3.03, 3.03]}}, {"form": 4, "energy, eV": {"r²SCAN": 1.73, "PBEsol": 1.43, "RPBE": 1.59}, "in r²SCAN": {"parts": ["Pt vacancy", "Pt vacancy", "Al on Pt's site", {"part": "Pt interstitial", "neighbours": {"Al": "1 at 2.52, 1 at 2.62, 2 at 2.65, 1 at 2.67, 1 at 2.69, 1 at 2.72, 1 at 2.81, 1 at 2.83", "Pt": "1 at 2.90, 1 at 2.94, 1 at 3.05, 1 at 3.13"}}], "the parts' distances from each other, from an antisite's lattice site": [4.18, 4.18, 4.92, 4.18, 2.86, 2.73]}}, {"form": 5, "energy, eV": {"r²SCAN": 1.96, "PBEsol": 1.83, "RPBE": 1.84}, "in r²SCAN": {"parts": ["Al vacancy", "Pt vacancy", "Al on Pt's site", "Al on Pt's site", {"part": "Pt interstitial", "neighbours": {"Al": "2 at 2.57, 1 at 2.61, 2 at 2.68, 2 at 2.70, 1 at 2.82, 1 at 2.85", "Pt": "1 at 2.93, 1 at 3.00, 2 at 3.11"}}], "the parts' distances from each other, from an antisite's lattice site": [2.56, 2.56, 2.56, 2.35, 4.18, 4.18, 4.91, 4.18, 2.79, 2.79]}}, {"form": 6, "energy, eV": {"r²SCAN": 2.14, "PBEsol": 1.9, "RPBE": 1.97}, "in r²SCAN": {"parts": ["Pt vacancy", "Pt vacancy", "Al on Pt's site", "Pt on Al's site", {"part": "Al interstitial", "neighbours": {"Pt": "1 at 2.48, 3 at 2.70", "Al": "1 at 2.61, 4 at 2.68, 2 at 2.72, 1 at 2.93"}}], "the parts' distances from each other, from an antisite's lattice site": [4.18, 4.18, 2.56, 3.05, 4.18, 2.56, 3.05, 2.56, 3.0, 2.69]}}, {"form": 7, "energy, eV": {"r²SCAN": 2.24, "PBEsol": 2.0, "RPBE": 2.07}, "in r²SCAN": {"parts": ["Pt vacancy", "Pt vacancy", "Al on Pt's site", "Pt on Al's site", {"part": "Al interstitial", "neighbours": {"Pt": "1 at 2.52, 3 at 2.71, 1 at 3.00", "Al": "3 at 2.65, 2 at 2.69, 2 at 2.72"}}], "the parts' distances from each other, from an antisite's lattice site": [4.18, 4.18, 2.56, 3.01, 4.18, 2.56, 3.01, 2.56, 5.19, 2.63]}}, {"form": 8, "energy, eV": {"r²SCAN": 2.35, "PBEsol": 2.13, "RPBE": 2.05}, "in r²SCAN": {"parts": ["Al vacancy", "Al on Pt's site", "Al on Pt's site", "Al on Pt's site", "Pt on Al's site"], "the parts' distances from each other, from an antisite's lattice site": [2.56, 2.56, 2.56, 2.95, 4.18, 4.18, 2.56, 4.18, 4.9, 2.56], "other atoms far off any site, with that distance": [["Al", 0.87], ["Al", 0.87], ["Al", 0.69]]}}], "hops, with energies likewise": [{"hop": 1, "from form": 1, "to form": 1, "moves": ["Al goes 2.42 Å along about ⟨1-11⟩, from Al's site to Pt's site", "Al goes 2.42 Å along about ⟨-111⟩, from Pt's site to Al's site"], "saddle, eV": {"r²SCAN": 0.67, "PBEsol": 0.66, "RPBE": 0.55}}, {"hop": 2, "from form": 1, "to form": 2, "moves": ["Al goes 2.45 Å along about ⟨1-11⟩, from Al's site to off the sites", "Al goes 2.2 Å along about ⟨1-11⟩, from Pt's site to Al's site"], "saddle, eV": {"r²SCAN": 1.23, "PBEsol": 1.04, "RPBE": 1.11}}, {"hop": 3, "from form": 3, "to form": 1, "moves": ["Al goes 3.01 Å along about ⟨010⟩, from off the sites to Pt's site"], "saddle, eV": {"r²SCAN": 1.92, "PBEsol": 1.75, "RPBE": 1.77}}, {"hop": 4, "from form": 4, "to form": 5, "moves": ["Al goes 2.15 Å, from Al's site to Pt's site"], "saddle, eV": {"r²SCAN": 2.16, "PBEsol": 1.88, "RPBE": 1.99}}, {"hop": 5, "from form": 1, "to form": 1, "moves": ["Pt goes 4.12 Å along about ⟨101⟩, from Pt's site to Pt's site", "Al goes 2.54 Å along about ⟨111⟩, from Pt's site to Al's site", "Al goes 2.54 Å along about ⟨1-11⟩, from Al's site to Pt's site", "Al swings aside and back"], "saddle, eV": {"r²SCAN": 2.24, "PBEsol": 2.08, "RPBE": 1.95}, "r²SCAN Vineyard prefactor from form 1, THz": 65.0, "note": "To within 0.15 Å, its saddle is also that of hop 6, and they share its rate in the diffusion."}, {"hop": 6, "from form": 1, "to form": 1, "moves": ["Pt goes 4.09 Å along about ⟨101⟩, from Pt's site to Pt's site", "Al goes 2.92 Å along about ⟨010⟩, from Al's site to Al's site", "Al goes 2.56 Å along about ⟨111⟩, from Pt's site to Al's site", "Al goes 2.42 Å along about ⟨-111⟩, from Al's site to Pt's site"], "saddle, eV": {"r²SCAN": 2.24, "PBEsol": 2.08, "RPBE": 1.95}, "r²SCAN Vineyard prefactor from form 1, THz": 65.0, "note": "To within 0.15 Å, its saddle is also that of hop 5, and they share its rate in the diffusion."}, {"hop": 7, "from form": 7, "to form": 2, "moves": ["Pt goes 2.24 Å along about ⟨-111⟩, from Al's site to Pt's site", "Al goes 2.05 Å along about ⟨11-1⟩, from Pt's site to Al's site"], "saddle, eV": {"r²SCAN": 2.33, "PBEsol": 2.17, "RPBE": 2.19}, "r²SCAN Vineyard prefactor from form 1, THz": 16.0}, {"hop": 8, "from form": 3, "to form": 6, "moves": ["Al goes 2.39 Å along about ⟨1-11⟩, from Al's site to Pt's site", "Pt goes 2.26 Å along about ⟨111⟩, from Pt's site to Al's site"], "saddle, eV": {"r²SCAN": 2.34, "PBEsol": 2.21, "RPBE": 2.21}, "r²SCAN Vineyard prefactor from form 1, THz": 7.6}, {"hop": 9, "from form": 4, "to form": 1, "moves": ["Pt goes 2.86 Å along about ⟨010⟩, from off the sites to Pt's site"], "saddle, eV": {"r²SCAN": 2.37, "PBEsol": 2.18, "RPBE": 2.1}, "r²SCAN Vineyard prefactor from form 1, THz": 9.0}, {"hop": 10, "from form": 8, "to form": 1, "moves": ["Pt goes 2.5 Å along about ⟨111⟩, from Al's site to Pt's site", "Al goes 2.46 Å along about ⟨1-21⟩, from off the sites to Al's site", "Al goes 1.7 Å along about ⟨1-11⟩, from off the sites to Al's site"], "saddle, eV": {"r²SCAN": 2.38, "PBEsol": 2.24, "RPBE": 2.09}}], "directions": {"in any direction": {"the hops in one period of r²SCAN's route, each in some orientation and sense": [5, 1, 5, 1], "limiting hop": {"r²SCAN": 5, "PBEsol": 5, "RPBE": 5}, "migration barrier, eV": {"r²SCAN": 2.24, "PBEsol": 2.08, "RPBE": 1.95, "spread": "0.29 eV, or 14% of their mean size"}, "activation energy, with its formation, eV": {"r²SCAN": 5.4, "PBEsol": 4.84, "RPBE": 4.72, "spread": "0.68 eV, or 14% of their mean size"}, "r²SCAN migration volume": -4.0, "r²SCAN barrier in the fixed cell, with the structures' own k-points and smearing, eV": {"our DFT code": 2.21, "VASP's single points on our DFT code's structures": 2.22}, "rates": {"r²SCAN unstable mode, i THz": 2.3, "r²SCAN Vineyard prefactor from form 1, in the fixed cell, THz": 65.0, "modes too soft to be harmonic, which count as 1.0 THz, with a slightly unstable one negative": [1.0], "prefactor with thermal expansion, as used, THz": 20.0, "log10 of the passages over one such saddle each way, per second, over the number of defects in the lowest form": {"100 °C": {"r²SCAN": -16.9, "PBEsol": -14.8, "RPBE": -13.0, "spread": 3.9}, "300 °C": {"r²SCAN": -6.4, "PBEsol": -5.0, "RPBE": -3.8, "spread": 2.6}, "400 °C": {"r²SCAN": -3.5, "PBEsol": -2.3, "RPBE": -1.3, "spread": 2.2}}}, "log10 of the defect's own diffusion coefficient at 300 °C, in cm²/s": {"r²SCAN": -21.9, "PBEsol": -20.5, "RPBE": -19.3}, "limiting saddle, in r²SCAN": {"moving atoms": [{"element": "Pt", "off the straight line": 1.42, "neighbours": {"Al": "3 at 2.45, 4 at 2.82, 1 at 2.94", "Pt": "1 at 2.76"}}, {"element": "Al", "off the straight line": 0.05, "neighbours": {"Pt": "1 at 2.46", "Al": "2 at 2.60, 1 at 2.72, 1 at 2.80, 1 at 2.86, 1 at 2.90"}}, {"element": "Al", "off the straight line": 0.05, "neighbours": {"Pt": "1 at 2.46", "Al": "2 at 2.60, 1 at 2.72, 1 at 2.80, 1 at 2.86, 1 at 2.90"}}, {"element": "Al", "off the straight line": 2.37, "neighbours": {"Pt": "1 at 2.45", "Al": "3 at 2.62, 1 at 2.65, 3 at 2.67"}}], "structure": {"elements, in order": "Al65Pt30", "positions": [[-10.3137, -7.4312, -7.3986], [-7.3604, -4.4559, -4.4508], [-4.4842, -7.4433, -7.327], [-1.455, -4.4767, -4.4377], [-1.4132, -4.4004, -7.3452], [-10.291, -1.5156, -4.4368], [-10.3129, -1.5211, -7.3931], [-7.3673, -10.3635, -4.4439], [-1.4605, -7.4079, -4.4384], [-10.2833, -4.4274, -1.5279], [-10.3542, -4.4806, -4.469], [-7.3745, -1.5156, -1.5203], [-10.2895, -7.3795, -1.5218], [-7.3732, -4.4767, -10.3563], [-7.3899, -4.489, -7.4446], [-4.4205, -1.5194, -4.4595], [-4.3465, -1.4414, -7.4647], [-1.4625, -10.3543, -4.4327], [-1.5387, -10.4692, -7.2122], [-10.3155, -7.4061, -4.4494], [-7.3629, -7.4698, -4.4483], [-4.4026, -4.4715, -1.4886], [-4.3666, -4.4889, -4.4212], [-1.4667, -1.4903, -1.4702], [-1.4738, -1.5083, -4.4495], [-10.3328, -10.3219, -1.4783], [-10.3351, -10.3495, -4.4266], [-7.3616, -7.4061, -1.4957], [-4.4123, -7.4318, -1.4973], [-1.3992, -4.4709, -10.4119], [-1.4425, -4.4331, -1.5165], [-10.341, -1.4903, -10.3446], [-10.3843, -1.4363, -1.4269], [-7.3784, -10.3543, -10.3489], [-2.9231, -5.9688, -8.8875], [-10.3224, -4.4715, -7.4086], [-10.2946, -4.4332, -10.3686], [-7.3518, -1.5193, -7.3908], [-7.3596, -10.3608, -7.4064], [-4.4146, -7.4095, -4.4229], [-7.3654, -1.4914, -4.4459], [-4.3658, -10.3863, -1.4332], [-4.4049, -10.3609, -4.4515], [-1.4667, -7.4649, -1.2982], [-7.3422, -4.4808, -1.4569], [-4.3864, -1.49, -10.3608], [-4.4181, -1.521, -1.4982], [-2.4379, -9.4503, -11.296], [-1.399, -10.4407, -1.6496], [-10.513, -7.4648, -10.3445], [-7.3728, -7.408, -10.3507], [-4.4643, -4.4189, -7.347], [-4.4656, -4.4008, -10.3975], [-1.4504, -1.4899, -7.4248], [-1.4589, -1.5125, -10.3522], [-10.3779, -10.3865, -7.4452], [-10.1618, -10.4407, -10.4124], [-7.3881, -7.4095, -7.3966], [-7.3846, -10.3496, -1.4761], [-4.3238, -7.5608, -10.4353], [-7.3618, -1.5082, -10.3374], [-4.403, -10.3329, -7.4083], [-4.5989, -10.4689, -10.273], [-1.3759, -7.5606, -7.4868], [-0.5151, -9.4501, -9.3727], [-5.8981, -8.8618, -8.8761], [0.0167, -2.9876, -8.8848], [-2.935, -8.8618, -5.913], [-0.0059, -5.9888, -5.9694], [0.0076, -8.8473, -2.9524], [-8.911, -5.9891, -8.9116], [-5.8745, -2.971, -8.8765], [-2.8577, 0.0733, -8.9535], [-8.8852, -8.9167, -5.9569], [-5.9082, -5.9339, -5.9029], [-2.9348, -2.9711, -5.9368], [0.0381, -0.0493, -5.8907], [-5.8544, -8.9167, -2.9261], [-2.8997, -5.9891, -2.9], [0.0208, -2.951, -2.9678], [-1.5222, -7.4055, 1.5228], [0.0947, -5.8579, -0.0947], [-8.8301, -0.0436, -8.8543], [-8.8378, -3.0051, -5.9261], [-5.8675, -0.0213, -5.9438], [-8.8163, -5.9287, -2.9948], [-5.8852, -3.0051, -2.9732], [-2.957, -0.0438, -2.9812], [-8.8588, -8.8473, -0.0077], [-5.8415, -5.9889, 0.0059], [-2.9264, -2.9877, -0.0167], [-0.0569, 0.0699, 0.0567], [-8.8681, -0.0129, -2.9431], [-8.8434, -2.951, -0.0209], [-5.9206, -0.0494, -0.0382]]}}}}, "for reference, copper's vacancy, calculated alike": {"migration barrier, eV": {"r²SCAN": 0.81, "PBEsol": 0.82, "RPBE": 0.69}, "activation energy, with its formation, eV": {"r²SCAN": 1.96, "PBEsol": 2.07, "RPBE": 1.68}}, "run_times": ["r²SCAN relaxation of the crystal, and its stresses in each functional, in our DFT code (3 atoms): 39 s on 16 vCPUs (AMD EPYC).", "r²SCAN relaxation in our DFT code (96 atoms): 14 s on one H200.", "r²SCAN single point, with a search for lower electronic states, in our DFT code (96 atoms): 14 s on one H200.", "PBEsol single point, with a search for lower electronic states, in our DFT code (96 atoms): 11 s on one H200.", "RPBE single point, with a search for lower electronic states, in our DFT code (96 atoms): 10 s on one H200.", "r²SCAN vibrations in our DFT code, 2 runs (96 atoms): 13 s each on one H200.", "search for forms and paths on a learned potential (95 atoms): 3,022 s on 16 vCPUs (Intel Xeon).", "r²SCAN single points on proposed structures in our DFT code, 8 runs (95 atoms): 261 to 1,788 s each on 16 vCPUs (AMD EPYC, Intel Xeon).", "r²SCAN relaxation in our DFT code, 15 runs (95 atoms): 10 to 21 s each on one H100.", "r²SCAN climbing-image elastic band in our DFT code, 19 runs (95 atoms): 26 to 129 s each on one H100.", "r²SCAN single point, with a search for lower electronic states, in our DFT code, 19 runs (95 atoms): 15 to 27 s each on one H100.", "PBEsol single point, with a search for lower electronic states, in our DFT code, 19 runs (95 atoms): 11 to 17 s each on one H100.", "RPBE single point, with a search for lower electronic states, in our DFT code, 19 runs (95 atoms): 11 to 25 s each on one H100.", "r²SCAN vibrations, for some of the atoms, in our DFT code, 23 runs (95 atoms): 102 to 218 s each on one H100.", "search for forms and paths on a learned potential (95 atoms): 3,292 s on 32 vCPUs (AMD EPYC).", "r²SCAN single points on proposed structures in our DFT code, 3 runs (95 atoms): 10 to 28 s each on one H100."]}